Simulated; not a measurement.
{"series": "Competing phases: perovskite SrTiO₃ with 1 La for Sr and 1 M for Ti in 8 formula units, with its cations in a quasi-random order, stress-free", "what_changes": "M", "about": "These values are gathered from the members' own records, and the series may have further members that aren't given here. A pair of members is compared in the methods that have both. The methods disagree on it if two put it in opposite orders, each by more than any stated margin, and it's otherwise too close to tell if one is within that margin. Signs are counted likewise. A percentage is null where the mean size is within the margin. Agreement between methods doesn't show that they're right.", "quantities": [{"quantity": "its energy over the compounds into which it could split, in meV per formula unit", "methods_and_checks": ["DFT in VASP at 0 K, in small ordered cells, from structures that the learned potential PET-MAD proposed. Each functional has its own relaxations, but for HSE06, which is on the r²SCAN+rVV10 structures. For such cells it has no check against measurements. A doped cell is one arrangement in one shape of cell, either of which can decide the sign of a change."], "members": [{"member": "Al", "r²SCAN+rVV10": 25.2, "PBEsol": 18.9, "LDA": 16.4, "HSE06": 28.4}, {"member": "Ga", "r²SCAN+rVV10": 3.3, "PBEsol": 1.5, "LDA": -2.5, "HSE06": 7.4}, {"member": "Sc", "r²SCAN+rVV10": 25.8, "PBEsol": 23.4, "LDA": 26.1, "HSE06": 25.5}], "agreement": {"margin": 1.5, "all methods": {"on_each_member's_sign": {"agree": 2, "disagree": 1}, "on_each_pair's_order": {"agree": 2, "disagree": 1}}, "PBEsol against r²SCAN+rVV10": {"on_each_member's_sign": {"agree": 2, "disagree": 0, "too_close_to_tell": 1}, "on_each_pair's_order": {"agree": 2, "disagree": 0, "too_close_to_tell": 1}, "mean_difference": -3.5, "mean_absolute_difference_as_percent_of_the_mean_size": 19.3, "mean_absolute_difference_in_changes_between_members_as_percent_of_their_mean_size": 20.0}, "LDA against r²SCAN+rVV10": {"on_each_member's_sign": {"agree": 2, "disagree": 1}, "on_each_pair's_order": {"agree": 2, "disagree": 0, "too_close_to_tell": 1}, "mean_difference": -4.77, "mean_absolute_difference_as_percent_of_the_mean_size": 27.4, "mean_absolute_difference_in_changes_between_members_as_percent_of_their_mean_size": 40.4}, "HSE06 against r²SCAN+rVV10": {"on_each_member's_sign": {"agree": 3, "disagree": 0}, "on_each_pair's_order": {"agree": 2, "disagree": 0, "too_close_to_tell": 1}, "mean_difference": 2.33, "mean_absolute_difference_as_percent_of_the_mean_size": 14.0, "mean_absolute_difference_in_changes_between_members_as_percent_of_their_mean_size": 19.6}}}]}